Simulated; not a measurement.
{"material": "P4₂/mnm PbO₂(100) on Pnma LaYO₃(001)", "family": "junctions of semiconductors and insulators", "design": {"substrate": "LaYO3", "film": "PbO2", "fit": 1}, "method": "Our DFT code. r²SCAN+rVV10 with PAW at 480 eV and a dipole correction, on two stoichiometric slabs that meet at one interface, in vacuum. A metal's slab is about 12 Å thick, and another's about 18 to 22 Å, or less in the densest crystals. The learned potential PET-MAD, with D3, thins the strained film, relaxes each slab's far face, and searches the placings of a few stored endings. It moves a magnetic metal, and some other magnets, only as a whole, and those thin as a usual metal does. For up to three pairs of endings, DFT then relaxes up to 6 Å on each side of the interface, with the rest of the film rigid, and the same atoms of each slab alone. The values are those of the pair with the highest work of separation less the cost of its two cuts, which is the potential's less what the bare slabs gain in DFT. Band edges are the unstrained bulk crystals' in HSE06, plus spin–orbit shifts from r²SCAN in VASP where an element is as heavy as Cu (in a magnet, only with Se, Br, Te or I). They are lined up by the atoms' potentials in each slab's middle, and followed to the interface along any field there. Where a metal's carriers enter r²SCAN's own bands, they are read just behind the relaxed atoms. The crystals were relaxed once beforehand in VASP's r²SCAN+rVV10, and PET-MAD ranked their faces.", "check_against_measurements": {"summary": "The valence offsets were compared with published measurements on 103 pairs, whatever face was measured, and the conduction offsets on 40, many of them derived from measured gaps. They were 0.91 and 0.93 eV off (root mean square). Half of the valence offsets were within 0.38 eV, but 19 missed by over 1 eV, and the worst by 3.9 eV. Sorted afterwards, those with a face that is said to be made neutral by a partly filled plane, or with a warning of a field, did no better than predicting no change, and those with a gap of over 6 eV were about 1.2 eV off. The work and the dipole are unchecked. About a fifth of the library was added after this comparison: most of its magnets, ordered alloys and semimetals, every crystal of over 24 atoms, and those with Pr, Nd or a noble gas.", "properties": {"valence offset": {"bar": "missed, with a mean error in a change of 0.92 eV, against a bar of 0.35 and 1.76 for predicting no change", "least_change_taken_as_resolved": "0.95 eV"}, "conduction offset": {"bar": "missed, with a mean error in a change of 0.70 eV, against a bar of 0.35 and 1.42 for predicting no change", "least_change_taken_as_resolved": "0.95 eV"}}}, "no_result": "PbO₂ has no gap in HSE06 with spin–orbit coupling.", "run_times": ["r²SCAN+rVV10 potentials and edges of a bulk crystal in our DFT code, 2 runs (6 to 20 atoms): 8 to 19 s each on 16 vCPUs (AMD EPYC, Intel Xeon).", "HSE06 band edges of a bulk crystal in our DFT code (20 atoms): 29 s on 60 vCPUs (AMD EPYC).", "HSE06 band edges of a bulk crystal in our DFT code (6 atoms): 9 s on 16 vCPUs (AMD EPYC).", "structure search with the learned potential PET-MAD and D3 (151 atoms): 378 s on 16 vCPUs (AMD EPYC)."]}